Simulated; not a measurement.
{"reaction": "MoOCl4 + SiH3OH → MoO(OSiH3)Cl3 + HCl", "site": "SiH3OH stands for a lone silanol, in its smallest model. The surface is silica.", "what": "Exchange. It breaks Mo–Cl and H–O, and makes Mo–O and H–Cl.", "about": "In area-selective deposition, unwanted growth often starts at a few sites or flaws of the surface that should stay bare. This is one first reaction at such a site, of a precursor, a fragment of one, an inhibitor, a co-reactant or a by-product. The second reactant is a small molecule that stands for one site of a surface, and its other groups only cap the bonds that would go on into the solid. It's free in the gas, so it lacks the solid's stiffness, crowding and neighbouring sites, and a cap that bends round and binds can set a value or a trend. Each molecule is taken as a monomer, though some dimerise, as many of Al's do. The entropies and rates are those of two free molecules, so they don't give a chance of sticking to a surface. The reaction was listed by rule, so the same pair may react faster in another way, and its molecules may never have been made. A complex may be held by a cap, and needn't be the lowest. Formulas show which atoms were joined at the start, and no multiple bonds.", "method": {"program": "PySCF 2.15.1, in Gaussian basis sets with density fitting. Elements beyond Kr have scalar-relativistic core potentials, and lighter ones no relativity.", "search": "The learned potential OrbMol-v2 searched each molecule's shapes, conformers and spins. It sought the path from random guesses with the bonds half made, and by drawing the free molecules together, and followed each saddle down on both sides. Isomers of one complex are taken to interconvert freely.", "structures": "The lowest few forms of each molecule and the lowest path's saddles were relaxed in ωB97X-D3(BJ), in def2-TZVP with def2-SVP on C and H. So were that path's intermediates, and the reactants' complex and the deepest one where the potential binds them by over 34 kJ/mol, in one whole spin. That functional also gave the harmonic vibrations (by finite differences), the dipoles, the Mayer bond orders and the Hirshfeld charges, whose free atoms are spherical, spin-restricted Hartree–Fock ones.", "energies": "Single points on those structures in def2-TZVPD, with no counterpoise correction. ωB97M-V is the main method, and each molecule has the spin that is lowest in it. Open shells are unrestricted, and so is a singlet saddle, pair's complex or molecule with a partly filled d shell, where ωB97X-D3(BJ) finds that lower. Those states were tested for stability only in that functional, from which the others start. The d⁰ molecules of Cr, Ru and Os were tested too, unless a doubt says otherwise, but are taken as open shells only where all four functionals prefer that by 8 kJ/mol or more, since exact exchange favours it. Other singlet molecules are restricted and untested. r²SCAN has no exact exchange, and usually puts barriers too low. Spin–orbit coupling is left out, but for the levels of free O, OH and halogen atoms, which are from separate first-order PBE0 runs in our DFT code.", "CCSD(T)": "On restricted Hartree–Fock orbitals with a frozen core, in def2-TZVPP, plus MP2's change on going to def2-QZVPP. It isn't extrapolated to a complete basis. Transition metals' outer s and p shells, and the d shells of Ga to Br and In to I, are correlated in these valence bases with no counterpoise correction, which overbinds their saddles and complexes (by up to 26 kJ/mol, or 39%, in a few tests in MP2).", "thermal_terms": "Ideal gases at 1 bar, of rigid rotors with unscaled harmonic vibrations, each in one conformer. The entropy of modes under about 100 cm⁻¹ is damped by Grimme's formula. All the methods share these terms.", "rates": "Transition-state theory from the free reactants over each saddle, with Eckart's tunnelling. That is in series with their meeting, as hard spheres 5 Å across, and with the products' parting, by detailed balance with such a meeting (or for a single product, with its falling apart at kT/h). They're forward rates, in the limit of high pressure, with any complex in a steady state. An error of 10 kJ/mol changes one eightfold at 300 °C. The shared entropies' error can be tenfold too, and isn't in the spread."}, "known_errors": ["Against measurements on small molecules, ωB97M-V missed three of our five marks. Its reaction enthalpies are off by 7 kJ/mol on average (8%) in 27 cases with no transition metal, which passed, and by 20 (24%) in 14 with one, which missed. Its 16 rates of abstraction are off threefold on average, which passed. Its 12 other rates are off twentyfold, and their changes between like cases by 106%, which missed. The worst are its only two of transition metals: Ti(NMe2)4 with NH3 is ten million times too slow, for no known reason, and Fe(CO)4 with H2, which changes spin, 20,000 times too fast. Its 20 activation energies are off by 7 kJ/mol (42%), which missed. In that order CCSD(T), which lacks that Ti case, is off by 6%, 16%, elevenfold, eightfold and 21%. Four more cases have no calculated rate. Nearly all the rates are of silanes and germanes, and none is of Mo, W, Ru, Rh or Ir, nor of an exchange between centres, a silylation, an addition to an oxo or a transfer of O.", "In 47 random cases with a rate, most of them small, a separate search from other random starts gave one over ten times higher in 1 (2%), by 300,000 times, and over ten times lower in 2.", "DFT refines only the potential's lowest saddle for a stage, unless that fails. ", "No site's model was checked against a measurement on a surface. So a small difference between two sites may be chance."], "molecules": {"MoOCl4": {"spin": "singlet", "reacting_bonds": ["Mo–Cl 2.27 Å, order 1.09"], "charges_e": ["Mo +0.82"], "dipole_D": 0.01, "symmetry_number": 4}, "SiH3OH": {"spin": "singlet", "reacting_bonds": ["H–O 0.96 Å, order 0.94"], "dipole_D": 1.35, "symmetry_number": 1}, "MoO(OSiH3)Cl3": {"spin": "singlet", "reacting_bonds": ["Mo–O 1.83 Å, order 1.05"], "charges_e": ["Mo +0.88"], "dipole_D": 2.91, "symmetry_number": 1}, "HCl": {"spin": "singlet", "reacting_bonds": ["H–Cl 1.28 Å, order 0.99"], "dipole_D": 1.26, "symmetry_number": 1}}, "reaction_enthalpy_at_298_K_kJ_mol": {"ωB97M-V": -26.5, "PW6B95-D3(BJ)": -18.9, "PBE0-D3(BJ)": -18.1, "r²SCAN-D4": -20.1, "CCSD(T)": -24.9, "range": "8.4 kJ/mol, 39% of their mean size", "signs": "agree"}, "of_which_zero_point_kJ_mol": -7.8, "reaction_entropy_at_298_K_J_mol_K": -9.1, "ωB97M-V_reaction_free_energy_at_1_bar_kJ_mol": {"100 °C": -22.5, "200 °C": -20.8, "300 °C": -19.2, "400 °C": -17.4}, "paths": [{"whole_spin": "singlet", "tries": 192, "path": "The lowest found. A lower one may exist.", "stages": [{"saddle_between": "the reactants' complex and the products' complex, by descents in DFT", "imaginary_mode_cm-1": "870i", "enthalpy_over_the_free_reactants_at_298_K_kJ_mol": {"ωB97M-V": 12.1, "PW6B95-D3(BJ)": 14.9, "PBE0-D3(BJ)": 9.8, "r²SCAN-D4": 4.1, "CCSD(T)": 11.8, "range": "10.8 kJ/mol, 102% of their mean size", "signs": "agree"}, "of_which_zero_point_kJ_mol": -7.0, "entropy_at_298_K_J_mol_K": -167.8, "parting": ["Mo–Cl 2.75 Å, order 0.52", "H–O 1.23 Å, order 0.37"], "forming": ["Mo–O 2.03 Å, order 0.59", "H–Cl 1.53 Å, order 0.55"], "charge_on_the_first_reactants_atoms_e": 0.0, "structure_Å": "Mo 0.00 0.00 0.00; Cl 1.40 1.85 1.47; Cl 1.12 -1.46 1.38; Cl 1.65 -0.10 -1.50; Cl -0.88 1.88 -0.90; O -1.10 -1.07 -0.55; O -0.92 0.58 1.71; H 0.04 1.32 1.92; Si -1.62 -0.37 2.91; H -2.70 0.44 3.52; H -2.15 -1.59 2.27; H -0.58 -0.69 3.92"}], "lowest_complexes_found": [{"what": "the reactants' complex", "enthalpy_over_the_free_reactants_at_298_K_kJ_mol": {"ωB97M-V": -57.7, "PW6B95-D3(BJ)": -55.4, "PBE0-D3(BJ)": -51.7, "r²SCAN-D4": -51.3, "range": "6.4 kJ/mol, 12% of their mean size", "signs": "agree"}, "entropy_at_298_K_J_mol_K": -151.9, "parting": ["Mo–Cl 2.30 Å, order 1.04", "H–O 0.96 Å, order 0.92"], "forming": ["Mo–O 2.39 Å, order 0.22", "H–Cl 2.66 Å, order 0.00"], "charge_on_the_first_reactants_atoms_e": -0.07}]}], "rates": {"°C": [100, 200, 300, 400], "log10_rate_constant_cm3_per_molecule_and_s": {"ωB97M-V": [-16.7, -16.3, -16.0, -15.7], "PW6B95-D3(BJ)": [-17.1, -16.6, -16.2, -15.9], "PBE0-D3(BJ)": [-16.4, -16.0, -15.8, -15.5], "r²SCAN-D4": [-15.6, -15.4, -15.3, -15.1], "CCSD(T)": [-16.7, -16.3, -15.9, -15.7], "range": [1.5, 1.2, 0.9, 0.8]}, "ωB97M-V_log10_chance_per_collision": [-7.3, -6.9, -6.6, -6.4], "ωB97M-V_limited_at_300_°C_by": "a saddle", "ωB97M-V_tunnelling_factor_at_the_highest_saddle": [1.6, 1.4, 1.2, 1.2]}, "run_times": ["search over shapes, conformers and spins, with the learned potential OrbMol-v2, 4 runs (2 to 10 atoms): 10 to 39 s each on 4 vCPUs (AMD EPYC).", "ωB97X-D3(BJ) relaxations and vibrations, and single points in four functionals, in PySCF, 2 runs (6 to 10 atoms): 326 to 1,438 s each on 8 vCPUs (AMD EPYC).", "ωB97X-D3(BJ) relaxations and vibrations, and single points in four functionals, in PySCF, 2 runs (2 to 6 atoms): 8 to 55 s each on 4 vCPUs (AMD EPYC).", "search for a reaction's path, with the learned potential OrbMol-v2, 2 runs (12 atoms): 262 to 392 s each on 16 vCPUs (AMD EPYC).", "ωB97X-D3(BJ) saddle search and vibrations, and single points in four functionals, in PySCF (12 atoms): 2,137 s on 16 vCPUs (AMD EPYC).", "ωB97X-D3(BJ) relaxation of a complex, its vibrations, and single points in four functionals, in PySCF (12 atoms): 1,399 s on 16 vCPUs (Intel Xeon).", "CCSD(T) in a triple-zeta basis, and MP2 in that and a quadruple-zeta one, in PySCF (12 atoms): 4,109 s on 32 vCPUs (AMD EPYC).", "CCSD(T) in a triple-zeta basis, and MP2 in that and a quadruple-zeta one, in PySCF (6 atoms): 504 s on 8 vCPUs (AMD EPYC).", "CCSD(T) in a triple-zeta basis, and MP2 in that and a quadruple-zeta one, in PySCF, 2 runs (2 to 6 atoms): 4 to 28 s each on 4 vCPUs (AMD EPYC).", "CCSD(T) in a triple-zeta basis, and MP2 in that and a quadruple-zeta one, in PySCF (10 atoms): 2,103 s on 16 vCPUs (Intel Xeon)."]}